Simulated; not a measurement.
{"material": "amorphous Al₅₄Sr₂₉Si₁₇ oxide", "family": "silicate, aluminate and oxynitride glasses", "design": {"Al": 54, "Mg": 0, "Sr": 29, "La": 0, "Y": 0, "Sc": 0, "Ta": 0, "Ti": 0, "nitrogen": 0}, "nominal_atomic_percent": {"Al": 22.13, "Sr": 11.88, "Si": 6.97, "O": 59.02}, "method": "One small cell of this glass, which a learned potential quenched from the melt. r²SCAN in the DFT code relaxed the atoms without spin, in a cell whose volume the potential had set, and HSE06 was run on the result. A gap lies between a cell's highest filled and lowest empty levels at Γ, so tail and defect states count. The formation energy is from the elements' crystals and O₂ and N₂ molecules, with no correction. The quench is many orders of magnitude faster than any real melt's, and the glass has no hydrogen or pores, so a deposited film may be denser or lighter. This composition may crystallise or unmix when it is really melted.", "check_against_measurements": "None of these values has been checked against measurements.", "atoms_in_the_cell": {"Al": 18, "O": 49, "Si": 6, "Sr": 10}, "shows_crystalline_order": false, "formation_energy_ev_per_atom": -3.192, "r2scan_gap_ev": 4.276, "hse06_gap_ev": 5.34, "relaxation": {"converged": true, "steps": 6, "energy_change_ev": -0.076, "largest_force_left_ev_per_angstrom": 0.048}, "structure_from_the_learned_potential": {"cubic_cell_side_angstrom": 10.555, "positions_angstrom": {"Al": [[2.214, 4.326, 0.552], [5.761, 7.995, 1.835], [8.823, 5.483, 4.067], [9.052, 8.56, 7.609], [3.01, 6.904, 2.287], [10.051, 0.4, 5.419], [3.835, 6.885, 5.276], [2.16, 5.298, 7.782], [1.892, 2.071, 6.591], [9.534, 3.884, 1.355], [9.516, 9.8, 10.371], [6.977, 0.094, 8.49], [3.874, 0.89, 8.84], [0.659, 1.639, 1.421], [7.118, 1.744, 5.918], [5.106, 9.781, 4.662], [8.705, 1.29, 3.288], [7.573, 1.672, 0.55]], "O": [[5.899, 2.154, 0.265], [1.893, 3.778, 6.967], [2.258, 5.081, 9.529], [9.425, 10.293, 3.74], [9.896, 2.25, 2.402], [10.112, 8.918, 8.961], [2.59, 7.133, 4.002], [4.698, 6.672, 2.156], [5.557, 4.659, 10.278], [2.497, 8.362, 1.284], [7.974, 0.212, 10.084], [6.294, 0.287, 5.359], [2.714, 0.844, 7.543], [8.662, 1.693, 5.031], [10.055, 5.286, 5.318], [9.235, 4.419, 7.767], [3.781, 0.145, 4.013], [0.739, 3.312, 0.676], [3.071, 6.472, 6.806], [3.62, 3.311, 0.964], [2.35, 2.229, 4.855], [1.279, 10.393, 4.83], [0.06, 0.513, 0.246], [7.193, 5.748, 4.652], [6.016, 5.672, 7.063], [5.878, 9.111, 3.181], [4.732, 8.361, 5.636], [9.551, 8.424, 0.992], [2.016, 5.568, 1.776], [7.496, 1.566, 7.658], [9.577, 5.752, 0.814], [9.256, 7.032, 3.197], [8.818, 6.966, 6.929], [3.249, 0.132, 10.398], [6.407, 3.39, 5.733], [7.252, 7.107, 1.468], [4.203, 2.621, 8.98], [4.645, 5.327, 4.798], [5.268, 10.461, 8.574], [0.614, 6.223, 7.645], [8.534, 3.071, 0.098], [1.906, 0.988, 2.478], [7.333, 1.263, 2.224], [9.742, 9.425, 6.26], [4.975, 8.865, 0.507], [0.257, 1.432, 6.677], [2.955, 8.323, 9.232], [8.563, 4.404, 2.751], [7.435, 9.078, 7.887]], "Si": [[4.765, 3.271, 10.338], [9.795, 5.661, 6.932], [3.4, 9.06, 0.038], [8.87, 7.023, 1.571], [2.316, 0.824, 4.049], [6.06, 5.001, 5.612]], "Sr": [[10.148, 2.443, 8.774], [6.995, 3.96, 8.441], [0.846, 7.023, 10.096], [4.8, 0.641, 1.825], [0.615, 8.814, 3.049], [6.141, 4.793, 2.175], [1.645, 9.198, 7.201], [5.229, 7.78, 8.089], [1.873, 4.641, 4.535], [7.809, 8.554, 4.829]]}}, "structure_relaxed_by_dft": {"cubic_cell_side_angstrom": 10.555, "positions_angstrom": {"Al": [[2.222, 4.322, 0.552], [5.759, 8.003, 1.843], [8.824, 5.474, 4.069], [9.037, 8.58, 7.605], [3.01, 6.885, 2.296], [10.059, 0.402, 5.413], [3.846, 6.87, 5.274], [2.171, 5.285, 7.791], [1.901, 2.061, 6.614], [9.537, 3.876, 1.357], [9.499, 9.805, 10.387], [6.964, 0.11, 8.48], [3.877, 0.888, 8.851], [0.659, 1.646, 1.436], [7.128, 1.752, 5.91], [5.118, 9.786, 4.677], [8.721, 1.296, 3.293], [7.564, 1.677, 0.56]], "O": [[5.886, 2.12, 0.268], [1.895, 3.766, 6.983], [2.273, 5.1, 9.541], [9.439, 10.296, 3.727], [9.925, 2.275, 2.438], [10.091, 8.935, 8.962], [2.585, 7.117, 4.007], [4.701, 6.679, 2.17], [5.566, 4.64, 10.276], [2.491, 8.347, 1.285], [7.975, 0.231, 10.067], [6.315, 0.282, 5.365], [2.737, 0.821, 7.535], [8.673, 1.685, 5.033], [10.062, 5.303, 5.321], [9.222, 4.431, 7.749], [3.785, 0.143, 4.022], [0.744, 3.308, 0.673], [3.091, 6.43, 6.795], [3.636, 3.319, 0.974], [2.344, 2.221, 4.866], [1.29, 10.38, 4.824], [0.041, 0.498, 0.299], [7.19, 5.763, 4.626], [6.009, 5.705, 7.023], [5.888, 9.13, 3.18], [4.735, 8.355, 5.627], [9.56, 8.413, 0.997], [2.012, 5.553, 1.79], [7.502, 1.586, 7.658], [9.568, 5.756, 0.801], [9.275, 7.025, 3.194], [8.829, 6.982, 6.932], [3.243, 0.134, 10.416], [6.411, 3.402, 5.715], [7.258, 7.124, 1.467], [4.195, 2.622, 8.991], [4.643, 5.314, 4.77], [5.264, 10.46, 8.581], [0.625, 6.222, 7.652], [8.526, 3.067, 0.117], [1.908, 0.994, 2.492], [7.351, 1.253, 2.232], [9.733, 9.427, 6.248], [4.957, 8.863, 0.516], [0.273, 1.399, 6.679], [2.943, 8.335, 9.226], [8.564, 4.404, 2.75], [7.419, 9.092, 7.874]], "Si": [[4.777, 3.254, 10.349], [9.803, 5.679, 6.938], [3.386, 9.062, 0.037], [8.872, 7.02, 1.574], [2.322, 0.821, 4.058], [6.057, 5.01, 5.583]], "Sr": [[10.028, 2.396, 8.716], [6.955, 4.002, 8.393], [0.826, 7.015, 10.08], [4.81, 0.618, 1.832], [0.623, 8.837, 3.027], [6.144, 4.796, 2.162], [1.637, 9.209, 7.194], [5.227, 7.801, 8.088], [1.857, 4.624, 4.565], [7.829, 8.56, 4.811]]}}, "run_times": ["a learned potential's quench at 7 K/ps in LAMMPS, 4 melts to a run, 4 runs (398 to 400 atoms): 3,907 to 4,513 s each on 4 vCPUs (AMD EPYC).", "a learned potential's quench of 6 small cells in LAMMPS (81 atoms): 261 s on 4 vCPUs (AMD EPYC).", "r²SCAN relaxation, 6 runs (80 to 83 atoms): 29 to 86 s each on 16 vCPUs (AMD EPYC).", "r²SCAN single point, 6 runs (80 to 83 atoms): 8 to 12 s each on 16 vCPUs (AMD EPYC).", "HSE06 single point, 6 runs (80 to 83 atoms): 12 to 45 s each on 16 vCPUs (AMD EPYC, Intel Xeon)."]}